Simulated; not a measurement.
{"material": "amorphous Si₆₉Al₃₁ oxide", "family": "silicate, aluminate and oxynitride glasses", "design": {"Al": 31, "Mg": 0, "Sr": 0, "La": 0, "Y": 0, "Sc": 0, "Ta": 0, "Ti": 0, "nitrogen": 0}, "nominal_atomic_percent": {"Si": 24.25, "Al": 10.9, "O": 64.85}, "method": "One small cell of this glass, which a learned potential quenched from the melt. r²SCAN in the DFT code relaxed the atoms without spin, in a cell whose volume the potential had set, and HSE06 was run on the result. A gap lies between a cell's highest filled and lowest empty levels at Γ, so tail and defect states count. The formation energy is from the elements' crystals and O₂ and N₂ molecules, with no correction. The quench is many orders of magnitude faster than any real melt's, and the glass has no hydrogen or pores, so a deposited film may be denser or lighter. This composition may crystallise or unmix when it is really melted.", "check_against_measurements": "None of these values has been checked against measurements.", "atoms_in_the_cell": {"Al": 8, "O": 50, "Si": 19}, "shows_crystalline_order": false, "formation_energy_ev_per_atom": -2.947, "r2scan_gap_ev": 4.7, "hse06_gap_ev": 5.807, "relaxation": {"converged": true, "steps": 10, "energy_change_ev": -0.187, "largest_force_left_ev_per_angstrom": 0.015}, "structure_from_the_learned_potential": {"cubic_cell_side_angstrom": 10.38, "positions_angstrom": {"Al": [[10.167, 7.363, 5.685], [6.755, 9.77, 1.884], [6.074, 2.581, 8.574], [0.851, 3.627, 3.294], [7.981, 6.935, 3.358], [9.145, 8.226, 0.892], [7.371, 5.599, 7.756], [9.566, 8.976, 8.187]], "O": [[7.603, 4.015, 4.569], [3.825, 4.838, 1.49], [2.288, 3.78, 9.228], [1.058, 1.592, 2.37], [8.707, 4.895, 6.836], [7.063, 1.092, 1.726], [7.538, 6.659, 9.154], [10.027, 9.584, 1.499], [2.545, 3.802, 3.532], [3.678, 2.145, 1.965], [3.399, 8.555, 4.077], [9.303, 0.633, 3.514], [9.356, 1.702, 0.951], [5.364, 3.667, 3.128], [7.165, 2.51, 9.878], [5.66, 6.621, 0.665], [9.642, 5.359, 9.958], [5.189, 9.308, 2.271], [9.549, 8.874, 5.159], [8.856, 6.599, 1.768], [0.615, 9.863, 8.06], [9.922, 7.926, 9.72], [6.093, 6.437, 6.873], [9.1, 6.273, 4.661], [8.082, 9.725, 7.841], [6.714, 1.616, 7.309], [3.377, 7.471, 1.701], [1.477, 7.345, 5.46], [3.384, 6.207, 9.781], [5.599, 9.682, 6.908], [7.477, 0.081, 5.32], [3.58, 5.167, 7.409], [1.243, 6.022, 8.417], [6.074, 4.279, 7.947], [7.382, 8.631, 0.531], [7.83, 8.801, 3.19], [2.708, 10.021, 1.952], [6.497, 6.114, 3.579], [8.111, 3.919, 1.395], [3.295, 9.672, 8.402], [3.793, 7.869, 6.658], [4.448, 2.277, 9.049], [0.208, 4.548, 1.978], [2.214, 1.574, 7.758], [2.238, 9.88, 6.003], [2.235, 1.391, 10.349], [5.357, 8.271, 9.057], [5.105, 4.577, 5.394], [10.231, 3.864, 4.706], [9.679, 7.276, 7.451]], "Si": [[2.709, 8.376, 5.523], [5.088, 5.168, 6.877], [9.302, 5.014, 1.161], [10.18, 6.487, 8.901], [4.07, 6.285, 0.857], [6.15, 4.635, 4.145], [2.485, 1.169, 1.539], [10.014, 0.72, 2.047], [6.456, 7.536, 9.967], [7.007, 0.112, 6.894], [4.542, 8.834, 7.757], [7.827, 2.312, 0.916], [2.049, 10.351, 7.562], [8.941, 4.646, 5.246], [2.859, 2.256, 9.098], [3.689, 8.846, 2.522], [2.642, 5.261, 8.723], [3.833, 3.645, 2.586], [8.575, 9.831, 4.356]]}}, "structure_relaxed_by_dft": {"cubic_cell_side_angstrom": 10.38, "positions_angstrom": {"Al": [[10.168, 7.417, 5.687], [6.753, 9.782, 1.905], [6.098, 2.596, 8.563], [0.949, 4.112, 3.488], [7.894, 6.973, 3.379], [9.073, 8.202, 0.864], [7.31, 5.619, 7.778], [9.556, 9.014, 8.169]], "O": [[7.612, 4.048, 4.621], [3.893, 4.681, 1.403], [2.295, 3.757, 9.199], [1.132, 1.29, 2.299], [8.673, 4.936, 6.907], [7.048, 1.097, 1.707], [7.507, 6.655, 9.169], [9.925, 9.537, 1.493], [2.622, 3.889, 3.538], [3.668, 2.041, 2.032], [3.347, 8.581, 4.05], [9.295, 0.642, 3.504], [9.379, 1.71, 0.982], [5.397, 3.596, 3.138], [7.205, 2.545, 9.878], [5.639, 6.575, 0.625], [9.684, 5.386, 9.994], [5.255, 9.148, 2.31], [9.592, 8.952, 5.209], [8.789, 6.618, 1.78], [0.602, 9.895, 8.074], [9.901, 7.941, 9.709], [6.088, 6.449, 6.835], [9.013, 6.359, 4.709], [8.046, 9.708, 7.842], [6.783, 1.651, 7.306], [3.407, 7.289, 1.812], [1.471, 7.304, 5.421], [3.346, 6.181, 9.804], [5.566, 9.753, 6.917], [7.471, 0.095, 5.325], [3.566, 5.198, 7.395], [1.241, 6.026, 8.4], [6.049, 4.3, 7.93], [7.331, 8.639, 0.514], [7.827, 8.816, 3.231], [2.853, 9.864, 1.737], [6.451, 6.074, 3.55], [8.153, 3.917, 1.419], [3.28, 9.679, 8.371], [3.788, 7.888, 6.618], [4.47, 2.261, 9.001], [0.215, 4.714, 2.063], [2.221, 1.577, 7.712], [2.178, 9.85, 5.998], [2.306, 1.369, 10.304], [5.322, 8.246, 9.019], [5.075, 4.567, 5.38], [10.291, 4.093, 4.853], [9.7, 7.303, 7.451]], "Si": [[2.685, 8.376, 5.502], [5.075, 5.189, 6.854], [9.293, 5.049, 1.188], [10.191, 6.51, 8.9], [4.076, 6.178, 0.859], [6.14, 4.603, 4.155], [2.529, 1.038, 1.479], [10.029, 0.67, 2.041], [6.408, 7.534, 9.956], [6.994, 0.138, 6.898], [4.522, 8.853, 7.726], [7.856, 2.303, 0.912], [2.034, 10.357, 7.543], [8.894, 4.735, 5.322], [2.886, 2.238, 9.049], [3.73, 8.733, 2.496], [2.632, 5.245, 8.712], [3.876, 3.552, 2.567], [8.592, 9.861, 4.379]]}}, "run_times": ["a learned potential's quench at 7 K/ps in LAMMPS, 4 melts to a run, 4 runs (401 atoms): 3,141 to 5,844 s each on 4 vCPUs (AMD EPYC, Intel Xeon).", "a learned potential's quench of 6 small cells in LAMMPS (77 atoms): 320 s on 4 vCPUs (AMD EPYC).", "r²SCAN relaxation, 6 runs (77 to 82 atoms): 15 to 57 s each on 16 vCPUs (AMD EPYC, Intel Xeon).", "r²SCAN single point, 6 runs (77 to 82 atoms): 5 to 10 s each on 16 vCPUs (AMD EPYC, Intel Xeon).", "HSE06 single point, 6 runs (77 to 82 atoms): 10 to 32 s each on 16 vCPUs (AMD EPYC, Intel Xeon)."]}